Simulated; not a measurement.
{"formula": "Ra4PbF10", "space_group": "R-3m", "property": "effective masses", "method": {"name": "r²SCAN without spin–orbit coupling or phonons, as the bare bands' conductivity masses, averaged over each edge's carriers at 300 K", "program": "The DFT code and BoltzTraP2 26.3.1"}, "notes": ["A carrier's mass is the harmonic mean over directions.", "The distance to the next band is the least at one k-point, among the states within 0.1 eV of the edge.", "Spin–orbit coupling on its heavy atoms can change the masses markedly.", "Values are capped at 50 mₑ. A heavier mass is only rough, and the interpolation's noise can make it far too light.", "Coordinates of k are in the reciprocal axes of the conventional cell.", "The remaining notes are on the crystal's structure and ground state.", "Nearly all the compounds of Ra from which the hull is built are copies of like elements' compounds, so a missing competing phase is likelier than usual.", "Without spin–orbit coupling, the gap in r²SCAN of a halide of Tl or Pb is typically about 10% too narrow.", "With spin–orbit coupling a gap in r²SCAN is usually too narrow, so it needn't be nearer the real one than the gap without."], "caution": "Some of these results are doubtful; see the notes after them.", "values": {"electron_mass_mₑ": 0.55, "electron_masses_by_direction_mₑ": {"in the ab plane": 0.55, "along c": 0.56}, "electron_density_of_states_mass_mₑ": 0.54, "effective_density_of_conduction_states_at_300_K_per_cm3": 9.8e+18, "conduction_bottom_at": "zone-boundary point k = (0, 0, 1.5)", "distance_to_the_next_conduction_band_eV": 0.37, "hole_mass_mₑ": 5.8, "hole_masses_by_direction_mₑ": {"in the ab plane": 3.9, "along c": "over 50"}, "hole_density_of_states_mass_mₑ": 14, "effective_density_of_valence_states_at_300_K_per_cm3": 1.3e+21, "valence_top_at": "zone-boundary point k = (0.5, 0, 0.5)", "distance_to_the_next_valence_band_eV": 1.08}, "structure": {"cell": {"a": 4.465, "c": 54.28}, "sites": [["Ra", "6c", 0, 0, 0.201], ["Ra", "6c", 0, 0, 0.3968], ["Pb", "3a", 0, 0, 0], ["F", "6c", 0, 0, 0.0461], ["F", "6c", 0, 0, 0.1499], ["F", "6c", 0, 0, 0.2523], ["F", "6c", 0, 0, 0.3463], ["F", "6c", 0, 0, 0.4481]], "relaxed_in": "r²SCAN", "starting_structure": "a guess, made by putting other elements into another crystal's structure, with its cell estimated from like compounds, by learned potentials and a fit to DFT's volumes"}, "ground_state": {"method": "r²SCAN", "program": "dft", "energy_above_hull_meV_per_atom": 11, "magnetic_order": "none"}, "notes_on_the_results": {"notes": ["Holes, whose edge lies at the zone-boundary point k = (0.5, 0, 0.5): 3.86 mₑ in the ab plane and over 100000 along c, with a harmonic mean of 5.79. Their density-of-states mass, with all bands and valleys, is 13.6 mₑ. At the edge's own wavevector, the next band lies 1.19 eV lower. Among the states within 0.1 eV of the edge, that vertical distance falls to about 1.08 eV.", "HSE06 puts the valence top near k = (0.31, 0.31, 1.13), so the holes' masses may differ from these."], "on_the_method": {"known_error": "We have no test on bands as narrow as its holes', whose masses depend strongly on the functional, and whose real carriers often hop as small polarons."}}, "run_times": {"this_property": ["r²SCAN single point with band energies, 2 runs (15 atoms, 25 k-points): 13 s (bands at 1 k-point) and 26 s (bands at 24 k-points) on 4 vCPUs (Intel Xeon).", "r²SCAN single point with band energies, 4 runs (15 atoms, 25 k-points): from 13 s (bands at 58 k-points) to 54 s (bands at 320 k-points) on 16 vCPUs (Intel Xeon), summing to 2.4 min.", "BoltzTraP2, band interpolation and Boltzmann transport (15 atoms, 3 bands, 197 irreducible k-points): 3 s on 4 vCPUs (AMD EPYC).", "Together these used 40 vCPU-minutes."]}}